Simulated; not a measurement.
{"material": "Fm-3m ErSb(100) on Amm2 BaTiO₃(100)", "family": "metals on semiconductors and insulators", "design": {"substrate": "BaTiO3 Amm2", "film": "ErSb", "fit": 1}, "method": "One abrupt interface between two stoichiometric slabs in vacuum, at 0 K, with the film strained to the substrate. Indices are on the axes of each space group's standard setting. Each crystal was relaxed beforehand in r²SCAN+rVV10 in VASP. The learned potential PET-MAD ranked its faces and endings, and with D3 chose the arrangement, and but for magnetic metals and some other magnets set the film's thinning and inner displacements and each slab's far face, which DFT holds as they are. r²SCAN+rVV10 in our DFT code (PAW, 480 eV, dipole correction) relaxed up to 6 Å on each side of the interface, and the same atoms of each slab alone, for up to three pairs of endings. The values are those of the pair with the highest work of separation less the cost of its two cuts, which is the potential's less what the bare slabs gain in DFT. Band edges are those of the unstrained bulk crystals in HSE06, plus any spin–orbit shift from r²SCAN in VASP, lined up by the atoms' potentials in each slab's middle, and followed to the interface along any field there.", "check_against_measurements": {"summary": "The barriers were compared with published measurements on 249 pairs, whatever face was measured and with a pair's two barriers related by its measured gap, and were 0.45 eV off for electrons and 0.53 for holes (root mean square), with the largest misses on wide gaps. Their differences between two substrates under one metal beat predicting none, though for electrons only narrowly without the gaps of over 5 eV, but those between two metals on one substrate didn't: they were 0.44 eV off against 0.38, though 70% of those measured at 0.2 eV or more had the right sign. The works were compared with those of 62 pairs, mostly from liquid drops on ceramics or glass and then raised by 28% (the median by which the solid metals' calculated surface energies exceed their liquids' measured surface tensions), and were 0.76 J/m² too high on average, most of all on nitrides, SiC and diamond, and their differences were worse than predicting none (1.04 against 0.54 J/m²). The dipole is unchecked. Where two metals' barriers were calculated to differ by 0.65 eV or more, the measured difference was typically a third of that, so a ranking of metals is the calculation's, and may not hold in real contacts. The 25 electron barriers that were calculated at 0.6 eV or less, with 1.5 eV or more for holes, were 0.5 eV too low on average. About a fifth of the library was added after this comparison: most of its magnets, ordered alloys and semimetals, every crystal of over 24 atoms, and those with Pr, Nd or a noble gas. Eleven electron barriers with those metals, seven of them Cr's, were then 0.77 eV off, or 0.43 without Cr on BN, which was 2.2 eV too low. Three more were stopped unfinished.", "properties": {"electron barrier": {"bar": "missed, with an error in a change of substrate of 0.63 eV, against a bar of 0.40 and 1.31 for predicting no change", "least_change_taken_as_resolved": "0.65 eV"}, "hole barrier": {"bar": "missed, with an error in a change of substrate of 0.80 eV, against a bar of 0.40 and 1.71 for predicting no change", "least_change_taken_as_resolved": "0.8 eV"}}, "failed": {"a barrier's change between two metals on one substrate": "an error of 0.44 eV, against a bar of 0.40 and 0.38 for predicting no change", "work of separation": "an error in a change of 1.04 J/m², against a bar of 0.45 and 0.54 for predicting no change"}}, "known_limit": "Against measurements of liquid metals on crystals with a gap, this method's works of separation did worse than predicting no change. They are those of ideal, clean faces, and can be many times the measured ones, above all on diamond, SiC and nitrides. Where our DFT code holds a lanthanide's 4f shell in the core, it uses pslibrary's PAW files with an added f projector. That projector was set by agreement with VASP, so a repeat in VASP isn't wholly independent.", "warnings": ["The 4f electrons of Er are held in the core, as for a trivalent atom, by pslibrary's PAW files with an added f projector that was set by agreement with VASP.", "Nothing tests how far the two crystals would react in time, or whether this interface could be grown. Other faces, endings or oxygen contents can give very different values."], "caution": "Some of these results are doubtful; see the notes after them.", "substrate": {"formula": "BaTiO3", "space_group": "Amm2", "lattice_lengths_A": [3.972, 5.668, 5.683], "face": "(100)", "cells_in_the_ending": 1, "outer_planes_before_relaxing": "TiO₂, BaO at 2.0 Å", "on_the_relaxed_bare_face": "each element's outermost atom lies at a depth of 0.0 Å for O, 0.1 Å for Ti and 1.9 Å for Ba", "hse06_gap_eV": 3.52, "r2scan_rvv10_gap_without_spin_orbit_coupling_eV": 2.44, "spin_orbit_coupling_included": true, "bare_ionisation_energy_eV": 7.51, "bare_electron_affinity_eV": 4.0}, "film": {"formula": "ErSb", "space_group": "Fm-3m", "lattice_lengths_A": [6.12, 6.12, 6.12], "face": "(100)", "cells_in_the_ending": 1, "outer_planes_before_relaxing": "ErSb, ErSb at 3.1 Å", "on_the_relaxed_bare_face": "each element's outermost atom lies at a depth of 0.0 Å for Sb and 0.2 Å for Er", "note": "The lattice lengths are the unstrained crystal's, and the bare levels the strained film's.", "bare_work_function_eV": 4.13}, "fit": "4 cells of ErSb(100) on 5 of BaTiO₃(100), with [01-1] along [031], in 80.5 Å² and 157 atoms; the film is strained by +3.8% and +3.6% in the plane and −0.8% along its normal", "values": {"electron_barrier_eV": 0.17, "hole_barrier_eV": 3.35, "work_of_separation_J_per_m2": 1.1, "shortest_distance_across_A": 2.1, "interface_dipole_eV": -0.03}, "standard_errors": {"electron_barrier_eV": 0.2, "hole_barrier_eV": 0.2, "interface_dipole_eV": 0.2}, "definitions": {"electron_barrier_eV": "The substrate's conduction edge less the Fermi level.", "hole_barrier_eV": "The Fermi level less the substrate's valence edge.", "work_of_separation_J_per_m2": "The energy to part the interface into two relaxed slabs, with the film still strained.", "shortest_distance_across_A": "The shortest distance between an atom of the substrate and one of the film.", "interface_dipole_eV": "How far joining raises the film's levels against the substrate's, from where a common vacuum level puts them.", "standard_errors": "Rough allowances for tied endings, a field in a slab, charge in r²SCAN's bands or a semimetal's gap on the k-mesh. They aren't statistical, and leave out the method's own error."}, "search": ["the learned potential PET-MAD, with D3's dispersion, relaxed 32 placings of 2 pairs of endings, and has a work of separation of 1.11 J/m² for this one", "BaTiO₃ ends, before relaxing and in one cell of its face, in TiO₂, BaO at 2.0 Å", "ErSb ends, before relaxing and in one cell of its face, in ErSb, ErSb at 3.1 Å", "the potential has no spin, and was given Y in place of Er"], "other_endings": ["in the same DFT with BaTiO₃ ending in BaO, TiO₂ at 2.0 Å, which ranks 0.37 J/m² behind: electron barrier 1.36 eV, hole barrier 2.15 eV, dipole +2.38 eV and work of separation 0.73 J/m², with a bare ionisation energy of 3.91 eV for BaTiO₃ and Er–O nearest across (its joined cell's furthest atom, of O, moved 1.08 Å; less sure, for the start of a reaction or of mixing)"], "bonding": "shortest distance across 2.10 Å (Er–O, the film's atom first); contacts within 1.17 times their covalent radii and 0.7 Å of both atoms' shortest: Er–O 5.0 per nm² at 2.10–2.24 Å, Sb–Ti 3.7 per nm² at 2.88–3.32 Å", "structure": {"cell_A": [[-8.016, 4.013, 0.0], [-4.035, -8.027, 0.0], [0.0, 0.0, 43.2]], "symbols": "Ba O Ti O O Ba O Ti O O Ba O Ti O O Ba O Ti O O Ba O Ti O O Ba O Ti O O Ba O Ti O O Ba O Ti O O Ba O Ti O O Ba O Ti O O Ba O Ti O O Ba O Ti O O Ba O Ti O O Ba O Ti O O Ba O Ti O O Ba O Ti O O Ba O Ti O O Ba O Ti O O Ba O Ti O O Ba O Ti O O Ba O Ti O O Ba O Ti O O Ba O Ti O O Ba O Ti O O Ba O Ti O O Er Sb Er Sb Er Sb Er Sb Er Sb Er Sb Er Sb Er Sb Er Sb Er Sb Er Sb Er Sb Er Sb Er Sb Er Sb Er Sb", "substrate_atoms": 125, "positions_from_the_learned_potential_A": [[-8.03, -4.02, 6.67], [-5.97, -1.95, 6.63], [-6.05, -2.04, 8.52], [-5.99, -3.95, 8.53], [-7.97, -1.97, 8.53], [-8.03, -4.01, 10.57], [-5.97, -1.95, 10.56], [-6.07, -2.05, 12.53], [-5.98, -3.93, 12.53], [-7.95, -1.96, 12.53], [-8.03, -4.01, 14.52], [-5.97, -1.95, 14.52], [-6.07, -2.05, 16.5], [-5.98, -3.93, 16.5], [-7.95, -1.96, 16.5], [-8.03, -4.01, 18.49], [-5.97, -1.95, 18.49], [-6.07, -2.05, 20.42], [-5.97, -3.91, 20.49], [-7.98, -1.96, 20.49], [-8.01, -4.07, 22.46], [-6.01, -1.84, 22.41], [-5.94, -2.16, 24.25], [-5.86, -3.91, 24.18], [-7.94, -2.05, 24.37], [-8.02, -0.0, 6.67], [-5.96, 2.06, 6.63], [-6.04, 1.97, 8.52], [-5.98, 0.07, 8.53], [-7.96, 2.05, 8.53], [-8.02, 0.0, 10.57], [-5.96, 2.06, 10.56], [-6.06, 1.97, 12.53], [-5.97, 0.08, 12.53], [-7.94, 2.06, 12.53], [-8.02, 0.01, 14.52], [-5.96, 2.06, 14.52], [-6.06, 1.97, 16.5], [-5.97, 0.08, 16.5], [-7.94, 2.06, 16.5], [-8.02, 0.01, 18.49], [-5.96, 2.06, 18.49], [-6.07, 1.96, 20.44], [-5.99, 0.1, 20.46], [-7.92, 2.07, 20.5], [-8.05, -0.01, 22.51], [-5.9, 1.99, 22.55], [-6.3, 1.96, 24.5], [-6.05, 0.08, 24.87], [-8.0, 2.13, 24.24], [-4.02, -4.02, 6.67], [-1.96, -1.95, 6.63], [-2.04, -2.04, 8.52], [-9.99, 0.07, 8.53], [-3.95, -1.97, 8.53], [-4.02, -4.01, 10.57], [-1.96, -1.95, 10.56], [-2.05, -2.05, 12.53], [-9.98, 0.08, 12.53], [-3.94, -1.96, 12.53], [-4.02, -4.01, 14.52], [-1.96, -1.95, 14.52], [-2.05, -2.05, 16.5], [-9.98, 0.08, 16.5], [-3.94, -1.96, 16.5], [-4.02, -4.01, 18.49], [-1.96, -1.95, 18.49], [-2.06, -2.04, 20.41], [-9.96, 0.07, 20.47], [-3.93, -1.96, 20.47], [-3.93, -4.02, 22.45], [-1.99, -2.03, 22.42], [-2.18, -1.75, 24.25], [-1.99, -3.29, 25.18], [-4.05, -1.82, 24.24], [-4.01, -0.0, 6.67], [-5.98, -5.96, 6.63], [-6.06, -6.05, 8.52], [-1.97, 0.07, 8.53], [-7.98, -5.98, 8.53], [-4.01, 0.0, 10.57], [-5.98, -5.96, 10.56], [-6.08, -6.06, 12.53], [-1.96, 0.08, 12.53], [-7.96, -5.97, 12.53], [-4.01, 0.01, 14.52], [-5.98, -5.97, 14.52], [-6.08, -6.06, 16.5], [-1.96, 0.08, 16.5], [-7.96, -5.97, 16.5], [-4.01, 0.01, 18.49], [-5.98, -5.97, 18.49], [-6.05, -6.06, 20.41], [-1.95, 0.09, 20.49], [-7.93, -5.96, 20.47], [-4.05, 0.1, 22.43], [-5.94, -5.95, 22.48], [-5.93, -6.03, 24.37], [-1.99, 0.13, 24.23], [-7.69, -5.7, 24.88], [-8.01, 4.01, 6.67], [-9.98, -1.95, 6.63], [-10.07, -2.04, 8.52], [-10.0, -3.95, 8.53], [-3.96, -5.98, 8.53], [-12.04, -4.01, 10.57], [-9.98, -1.95, 10.56], [-10.08, -2.05, 12.53], [-10.0, -3.93, 12.53], [-3.95, -5.97, 12.53], [-12.05, -4.01, 14.52], [-9.98, -1.95, 14.52], [-10.08, -2.05, 16.5], [-10.0, -3.93, 16.5], [-3.95, -5.97, 16.5], [-12.05, -4.01, 18.49], [-9.98, -1.95, 18.49], [-10.05, -2.03, 20.38], [-9.98, -3.91, 20.51], [-3.92, -5.96, 20.47], [-11.98, -3.96, 22.44], [-10.07, -1.9, 22.69], [-9.78, -2.28, 24.54], [-9.9, -4.05, 24.52], [-4.05, -6.11, 24.95], [-5.05, -3.73, 36.35], [-4.05, -6.74, 36.57], [-4.04, -6.74, 33.44], [-5.04, -3.72, 33.38], [-5.08, -3.7, 30.3], [-4.06, -6.71, 30.37], [-4.07, -6.54, 27.14], [-5.18, -3.52, 27.26], [-9.06, -1.72, 36.35], [-8.06, -4.73, 36.57], [-8.05, -4.73, 33.44], [-9.05, -1.72, 33.38], [-9.08, -1.76, 30.33], [-8.05, -4.74, 30.33], [-7.98, -4.86, 26.9], [-9.04, -1.83, 27.31], [-3.03, 0.29, 36.35], [-2.03, -2.72, 36.57], [-2.03, -2.72, 33.44], [-3.03, 0.29, 33.38], [-3.03, 0.29, 30.32], [-2.02, -2.74, 30.42], [-2.05, -2.95, 27.29], [-2.89, 0.16, 27.31], [-7.04, 2.29, 36.35], [-6.04, -0.72, 36.57], [-6.04, -0.72, 33.44], [-7.03, 2.3, 33.38], [-6.99, 2.3, 30.33], [-6.06, -0.69, 30.35], [-5.98, -0.38, 27.1], [-7.03, 2.44, 27.31]], "relaxed_positions_A": [[-8.03, -4.02, 6.67], [-5.97, -1.95, 6.63], [-6.05, -2.04, 8.52], [-5.99, -3.95, 8.53], [-7.97, -1.97, 8.53], [-8.03, -4.01, 10.57], [-5.97, -1.95, 10.56], [-6.07, -2.05, 12.53], [-5.98, -3.93, 12.53], [-7.95, -1.96, 12.53], [-8.03, -4.01, 14.52], [-5.97, -1.95, 14.52], [-6.07, -2.05, 16.5], [-5.98, -3.93, 16.5], [-7.95, -1.96, 16.5], [-8.03, -4.01, 18.49], [-5.97, -1.95, 18.49], [-6.07, -2.05, 20.45], [-5.97, -3.91, 20.49], [-7.99, -1.96, 20.49], [-8.02, -4.07, 22.47], [-6.0, -1.83, 22.4], [-5.98, -2.17, 24.27], [-5.86, -3.92, 24.16], [-7.93, -2.06, 24.34], [-8.02, -0.0, 6.67], [-5.96, 2.06, 6.63], [-6.04, 1.97, 8.52], [-5.98, 0.07, 8.53], [-7.96, 2.05, 8.53], [-8.02, 0.0, 10.57], [-5.96, 2.06, 10.56], [-6.06, 1.97, 12.53], [-5.97, 0.08, 12.53], [-7.94, 2.06, 12.53], [-8.02, 0.01, 14.52], [-5.96, 2.06, 14.52], [-6.06, 1.97, 16.5], [-5.97, 0.08, 16.5], [-7.94, 2.06, 16.5], [-8.02, 0.01, 18.49], [-5.96, 2.06, 18.49], [-6.07, 1.95, 20.47], [-5.99, 0.1, 20.44], [-7.93, 2.07, 20.5], [-8.06, -0.02, 22.53], [-5.9, 1.98, 22.53], [-6.31, 1.94, 24.51], [-6.06, 0.06, 24.87], [-8.01, 2.12, 24.21], [-4.02, -4.02, 6.67], [-1.96, -1.95, 6.63], [-2.04, -2.04, 8.52], [-9.99, 0.07, 8.53], [-3.95, -1.97, 8.53], [-4.02, -4.01, 10.57], [-1.96, -1.95, 10.56], [-2.05, -2.05, 12.53], [-9.98, 0.08, 12.53], [-3.94, -1.96, 12.53], [-4.02, -4.01, 14.52], [-1.96, -1.95, 14.52], [-2.05, -2.05, 16.5], [-9.98, 0.08, 16.5], [-3.94, -1.96, 16.5], [-4.02, -4.01, 18.49], [-1.96, -1.95, 18.49], [-2.06, -2.04, 20.44], [-9.97, 0.08, 20.47], [-3.94, -1.95, 20.47], [-3.93, -4.02, 22.46], [-2.0, -2.03, 22.43], [-2.2, -1.73, 24.29], [-2.0, -3.29, 25.18], [-4.05, -1.82, 24.23], [-4.01, -0.0, 6.67], [-5.98, -5.96, 6.63], [-6.06, -6.05, 8.52], [-1.97, 0.07, 8.53], [-7.98, -5.98, 8.53], [-4.01, 0.0, 10.57], [-5.98, -5.96, 10.56], [-6.08, -6.06, 12.53], [-1.96, 0.08, 12.53], [-7.96, -5.97, 12.53], [-4.01, 0.01, 14.52], [-5.98, -5.97, 14.52], [-6.08, -6.06, 16.5], [-1.96, 0.08, 16.5], [-7.96, -5.97, 16.5], [-4.01, 0.01, 18.49], [-5.98, -5.97, 18.49], [-6.05, -6.06, 20.44], [-1.95, 0.08, 20.49], [-7.93, -5.96, 20.47], [-4.05, 0.1, 22.44], [-5.94, -5.93, 22.49], [-5.94, -6.02, 24.41], [-1.97, 0.16, 24.19], [-7.69, -5.69, 24.9], [-8.01, 4.01, 6.67], [-9.98, -1.95, 6.63], [-10.07, -2.04, 8.52], [-10.0, -3.95, 8.53], [-3.96, -5.98, 8.53], [-12.04, -4.01, 10.57], [-9.98, -1.95, 10.56], [-10.08, -2.05, 12.53], [-10.0, -3.93, 12.53], [-3.95, -5.97, 12.53], [-12.05, -4.01, 14.52], [-9.98, -1.95, 14.52], [-10.08, -2.05, 16.5], [-10.0, -3.93, 16.5], [-3.95, -5.97, 16.5], [-12.05, -4.01, 18.49], [-9.98, -1.95, 18.49], [-10.04, -2.04, 20.41], [-9.99, -3.91, 20.51], [-3.93, -5.96, 20.47], [-11.99, -3.96, 22.44], [-10.06, -1.91, 22.65], [-9.85, -2.31, 24.53], [-9.9, -4.07, 24.49], [-3.92, -6.14, 24.93], [-5.03, -3.72, 36.23], [-4.03, -6.73, 36.46], [-4.02, -6.73, 33.33], [-5.02, -3.72, 33.26], [-5.07, -3.71, 30.23], [-4.04, -6.71, 30.26], [-4.03, -6.59, 27.1], [-5.18, -3.55, 27.18], [-9.03, -1.72, 36.23], [-8.04, -4.73, 36.46], [-8.03, -4.73, 33.33], [-9.03, -1.71, 33.26], [-9.06, -1.74, 30.26], [-8.03, -4.75, 30.22], [-7.99, -4.91, 26.92], [-9.03, -1.87, 27.25], [-3.01, 0.29, 36.23], [-2.01, -2.72, 36.46], [-2.01, -2.72, 33.33], [-3.01, 0.29, 33.26], [-3.0, 0.3, 30.24], [-2.0, -2.75, 30.32], [-2.02, -2.98, 27.26], [-2.86, 0.11, 27.23], [-7.02, 2.3, 36.23], [-6.02, -0.71, 36.46], [-6.01, -0.71, 33.33], [-7.01, 2.3, 33.26], [-6.98, 2.29, 30.26], [-6.03, -0.7, 30.24], [-5.97, -0.44, 27.05], [-7.01, 2.41, 27.26]], "largest_force_eV_per_A": 0.076}, "notes_on_the_results": {"warnings": ["The Fermi level has reached r²SCAN's own conduction band, whose carriers hold it back, so the barriers are less sure. The edges are read just behind the relaxed atoms.", "ErSb has few states at its Fermi level, which its faces, strain or doping can therefore move, and it's calculated without spin–orbit coupling.", "The crystals have begun to react or mix, and the values include that. These atoms have lost at least half of their shortest bonds to their own crystal, and are bonded to the other: 2 O of BaTiO₃ (from Ti to Er)."]}, "run_times": ["structure search with the learned potential PET-MAD and D3 (157 atoms): 374 s on 16 vCPUs (AMD EPYC).", "r²SCAN+rVV10 potentials and edges of a bulk crystal in our DFT code (5 atoms): 17 s on 16 vCPUs (Intel Xeon).", "HSE06 band edges of a bulk crystal in our DFT code (5 atoms): 19 s on 16 vCPUs (Intel Xeon).", "r²SCAN+rVV10 relaxation of a slab in our DFT code, 5 runs (32 to 157 atoms): 37 to 410 s each on 16 vCPUs (AMD EPYC).", "r²SCAN+rVV10 single point of a slab in our DFT code, 4 runs (125 to 157 atoms): 60 to 857 s each on 60 vCPUs (AMD EPYC, Intel Xeon).", "r²SCAN+rVV10 single point of a slab in our DFT code (32 atoms): 57 s on 16 vCPUs (AMD EPYC)."]}